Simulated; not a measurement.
{"property": "local vibrational modes of a defect", "host": "α-Al₂O₃", "formula": "Al2O3", "defect": "Y on a site of Al paired with an interstitial H", "symbol": "Y_Al–H_i", "charge": "+1", "space_group_of_the_host": "R-3c", "series": ["Local modes of an interstitial H paired with another defect, in α-Al₂O₃", "Local modes of Y_Al–H_i in α-Al₂O₃, by charge", "Local modes of Y_Al–H_i(+1) across hosts"], "method": "Every value is calculated by DFT, and not measured, in the plane-wave PAW program VASP 6.6.1, and is in the meta-GGA r²SCAN unless it's under another method's name. The cell has 80 sites, on the lattice of r²SCAN in our DFT code, with one mean-value k-point, a cutoff of 500 eV and the PAW files Al, H_GW, O_GW_new and Y_sv. Its charge has a uniform background, and its forces no correction for that. Each run began with a rough one in PBEsol, from neutral atoms, whose mismatch in charge can set off a BRMIX warning there. The form and spin that it starts from were the lowest at this charge in HSE06, in a search of many sites, shapes and spins in our DFT code, on an earlier build, in which this charge is stable for some Fermi levels. That leaves out states whose carrier spreads into the host's bands. Such a search misses a lower form in about 4% of cases. r²SCAN relaxed that start, and moved the light atom (H#1) by ±0.02 Å along three axes. The other force constants began as the perfect supercell's in r²SCAN, with guessed springs for new bonds. Those that a local mode needs were then calculated, by further moves along it, until at least 95% of it lay along calculated moves. That analysis is by our own code. To compare methods, the screened hybrid HSE06 and the GGAs PBEsol and RPBE were each set to relax the defect in that cell, and to move it there along the highest of those modes, up to three (only the highest of a degenerate set), allowing for a small change in their shape. All keep that one lattice. Each method's own would change its values. A stretch's anharmonic levels solve Schrödinger's equation on r²SCAN's curve along that mode alone. That leaves out its coupling to bends, rotation and the neighbours' own motion, which matters most for H between two atoms or in a strong hydrogen bond. There is no dispersion term, spin–orbit coupling, temperature or zero-point expansion of the lattice.", "lab_check": "For modes of H, r²SCAN passed a check against 43 measured lines, mostly stretches, in Si, Ge, III–V and II–VI compounds and oxides. Taking the anharmonic fundamental where one is given, it was 3.3% off on average and 12% at worst, and its changes between defects in one host were 15% off, with the right sign in all 61 that were over 3%. Ten of those stretches have only a harmonic value, which was 5% too high on average. With the same anharmonic shifts, HSE06 was about 4% off (mostly too high), PBEsol 6% (mostly too low) and RPBE 3%. Over both H and heavier atoms, 45 isotope shifts were 4.6% off. Most of the measured lines were read in abstracts, reviews and tables, and no mode in a gap of the host's bands was among them.", "known_error": "In 95 defects in oxides, nitrides and other crystals with wide gaps, a cell of about twice this size changed local modes by 0.5% on average and 2.6% at most, but for one that relaxed otherwise. A 2×2×2 k-mesh changed those of about 120 defects by 0.2% on average and 3% at most. Harder PAW files at 950 eV changed 115 defects' modes by 0.5% on average and 7% at most. Moving every atom changed three defects' by at most 0.2%. A mode near a band's edge can count as local in one cell and not in another, and one can be missed if it's weakly localised, above all in a gap, or if it lies mostly on a displaced neighbour. Under 1,000 cm⁻¹ HSE06's values, which come from its forces, are now and then rough. ", "definitions": "A local mode here lies outside the perfect crystal's phonon bands (over 1% above their top, or in a gap and 2.5% clear of them), and has at least 30% of its kinetic energy on the light atoms and their neighbours. The defect's other atoms may have modes of their own, which are given apart, and only where they were calculated and lie over 2% above the bands. The point group is that of the atoms within about 3 Å of the defect, to 0.05 Å. Modes that it makes degenerate are given as one, at their mean, since the cell's shape and its k-points can split them, and can lower the point group too. Wavenumbers are harmonic unless they're called anharmonic, and are for each element's commonest isotope. Whether a mode shows in infrared absorption or Raman scattering isn't calculated. A light atom's force constants and own wavenumbers are with every other atom held, along its three principal axes, and aren't lines of a spectrum. Its quartiles are those of the wavenumbers among which its kinetic energy along that axis is shared once all atoms move. Inside the host's bands these are rough, since they rest mostly on the perfect crystal's force constants, and are no sharp lines. A small v is a vacancy.", "structure_in_r²SCAN": {"shape": "One H lies between the sites, with 1 O at 0.99 Å. One Y lies 0.32 Å from a 6-fold site of Al, with 8 O at 2.04 to 3.07 Å. Those two atoms are 3.14 Å apart.", "point_group": "C1", "atoms_Å": {"H#1": "0.000 0.000 0.000", "O#2": "-0.482 -0.394 0.769", "Y#3": "0.267 -1.868 2.509", "O#4": "1.093 -0.496 -1.247"}, "largest_force_left_eV/Å": 0.009}, "electrons_in_r²SCAN": {"net_spin_μB": 0, "least_gap_within_one_spin_at_the_k_point_eV": 7.72, "energies_of_other_net_spins_above_it_unrelaxed_eV": {"2 μB": 7.73}}, "top_of_the_host's_phonon_bands_in_r²SCAN": "877 cm⁻¹, from the force constants of a perfect cell of 190 sites. Those lack the long-range field of the longest longitudinal optical waves, which may lie higher, or in a gap. Without that field a gap among the optical bands can also close, and a mode in it then isn't listed.", "local_modes": [{"r²SCAN_wavenumber_cm⁻¹": 3256, "degeneracy": 1, "lies": "271% above the host's phonon bands", "motion": "It mainly stretches O#2–H#1.", "shares_of_its_kinetic_energy": {"H#1": 0.94, "O#2": 0.06}, "moves_for_a_longest_of_1": {"H#1": "0.46 0.44 -0.77", "O#2": "-0.03 -0.02 0.05"}, "changes_of_bonds_with_those_moves": {"H#1–O#2": 1.06}, "direction_of_H#1's_move": "40° from the c axis", "isotopes_in_r²SCAN": [{"change": "D in place of H at H#1", "wavenumber_cm⁻¹": 2370, "shift_cm⁻¹": -886.6, "ratio_of_H's_to_D's": 1.374}, {"change": "¹⁸O in place of ¹⁶O at O#2", "wavenumber_cm⁻¹": 3246, "shift_cm⁻¹": -10.2}], "anharmonic_in_r²SCAN": {"fundamental_cm⁻¹": "not given, as the stretch pulls on the neighbours too hard for one coordinate to describe it, which makes its harmonic value rough too", "change_in_O#2–H#1_in_Å_and_energy_in_eV": ["-0.266 2.854", "-0.133 0.470", "0.000 0.000", "0.133 0.233", "0.266 0.680", "0.398 1.134", "0.531 1.532"]}, "by_method_cm⁻¹": {"r²SCAN": 3256, "HSE06": 3336, "PBEsol": 2946, "RPBE": 3123}, "methods'_range_as_%_of_their_mean": 12.3}, {"r²SCAN_wavenumber_cm⁻¹": 1244, "degeneracy": 1, "lies": "42% above the host's phonon bands", "motion": "H#1 moves across its bond to O#2: a bend, or wag.", "shares_of_its_kinetic_energy": {"H#1": 0.94}, "moves_for_a_longest_of_1": {"H#1": "-0.32 -0.73 -0.61"}, "direction_of_H#1's_move": "53° from the c axis", "isotopes_in_r²SCAN": [{"change": "D in place of H at H#1", "wavenumber_cm⁻¹": 920, "shift_cm⁻¹": -323.8, "ratio_of_H's_to_D's": 1.352}], "by_method_cm⁻¹": {"r²SCAN": 1244, "HSE06": 1256, "PBEsol": 1242, "RPBE": 1233}, "methods'_range_as_%_of_their_mean": 1.9}, {"r²SCAN_wavenumber_cm⁻¹": 912, "degeneracy": 1, "lies": "4% above the host's phonon bands, but so near them that the longest longitudinal optical waves, which the cell lacks, may reach it", "motion": "H#1 moves across its bond to O#2: a bend, or wag.", "shares_of_its_kinetic_energy": {"H#1": 0.49, "O#2": 0.07}, "moves_for_a_longest_of_1": {"H#1": "0.82 -0.53 0.20", "O#2": "-0.09 0.02 -0.03"}, "direction_of_H#1's_move": "78° from the c axis", "isotopes_in_r²SCAN": [{"change": "D in place of H at H#1", "no_value": "It then mixes with other modes, or no longer counts as local."}], "by_method_cm⁻¹": {"r²SCAN": 912, "HSE06": 931, "PBEsol": 919, "RPBE": 908}, "methods'_range_as_%_of_their_mean": 2.5}], "light_atoms_in_r²SCAN": [{"atom": "H#1", "neighbours_Å": {"O#2": 0.99}, "nearest_N_O_or_F_that_it_faces": "O#4, at 1.73 Å from it and 2.56 Å from O#2, with an angle of 139° at the H", "principal_axes": [{"axis": "-0.46 -0.44 0.77", "force_constant_eV/Å²": 37.1, "own_wavenumber_cm⁻¹": 3163, "quartiles_cm⁻¹": [3260, 3260, 3260]}, {"axis": "0.32 0.73 0.61", "force_constant_eV/Å²": 5.46, "own_wavenumber_cm⁻¹": 1214, "quartiles_cm⁻¹": [1240, 1240, 1240]}, {"axis": "-0.83 0.52 -0.19", "force_constant_eV/Å²": 2.25, "own_wavenumber_cm⁻¹": 779, "quartiles_cm⁻¹": [610, 870, 910]}], "harmonic_zero_point_energy_saved_by_D_meV": 91}], "bonds_by_method_Å": {"H#1–O#2": {"r²SCAN": 0.99, "HSE06": 0.986, "PBEsol": 1.016, "RPBE": 1.0}, "H#1···O#4": {"r²SCAN": 1.731, "HSE06": 1.727, "PBEsol": 1.662, "RPBE": 1.709}}, "host_crystal": {"primitive_cell_Å": ["-4.7596 0.0000 0.0000", "2.3798 -4.1219 0.0000", "-2.3798 1.3740 4.3321"], "supercell_matrices": {"80 sites": [[-2, -2, 0], [-2, 0, 0], [0, 0, -2]]}}, "run_times": ["r²SCAN relaxation, force constants and local modes, in VASP, in the small cell (81 atoms): 1,349 s on 16 vCPUs (AMD EPYC).", "HSE06 relaxation and displacements, in VASP, in the small cell (81 atoms): 1,446 s on 16 vCPUs (Intel Xeon).", "PBEsol relaxation and displacements, in VASP, in the small cell (81 atoms): 333 s on 16 vCPUs (Intel Xeon).", "RPBE relaxation and displacements, in VASP, in the small cell (81 atoms): 452 s on 16 vCPUs (AMD EPYC).", "r²SCAN single point at another spin, in VASP, in the small cell (81 atoms): 113 s on 16 vCPUs (AMD EPYC)."]}